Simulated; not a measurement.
{"material": "amorphous Si₆₈La₂₁Al₁₁ oxynitride with 33% N", "family": "silicate, aluminate and oxynitride glasses", "design": {"Al": 11, "Mg": 0, "Sr": 0, "La": 21, "Y": 0, "Sc": 0, "Ta": 0, "Ti": 0, "nitrogen": 33}, "nominal_atomic_percent": {"Si": 26.36, "La": 8.14, "Al": 4.26, "O": 41.02, "N": 20.21}, "method": "One small cell of this glass, which a learned potential quenched from the melt. r²SCAN in the DFT code relaxed the atoms without spin, in a cell whose volume the potential had set, and HSE06 was run on the result. A gap lies between a cell's highest filled and lowest empty levels at Γ, so tail and defect states count. The formation energy is from the elements' crystals and O₂ and N₂ molecules, with no correction. The quench is many orders of magnitude faster than any real melt's, and the glass has no hydrogen or pores, so a deposited film may be denser or lighter. This composition may crystallise, unmix or lose nitrogen when it is really melted.", "check_against_measurements": "None of these values has been checked against measurements.", "atoms_in_the_cell": {"Al": 3, "La": 7, "N": 16, "O": 33, "Si": 21}, "shows_crystalline_order": false, "formation_energy_ev_per_atom": -2.449, "r2scan_gap_ev": 3.56, "hse06_gap_ev": 4.602, "relaxation": {"converged": true, "steps": 10, "energy_change_ev": -0.118, "largest_force_left_ev_per_angstrom": 0.049}, "structure_from_the_learned_potential": {"cubic_cell_side_angstrom": 10.261, "positions_angstrom": {"Al": [[8.767, 1.287, 9.065], [9.064, 1.388, 1.861], [4.807, 7.867, 9.926]], "La": [[7.96, 6.491, 6.105], [4.385, 2.353, 5.134], [5.746, 4.345, 0.863], [0.549, 0.319, 6.579], [9.408, 4.717, 9.591], [8.737, 8.344, 9.497], [3.008, 5.718, 8.657]], "N": [[0.934, 9.53, 0.959], [3.947, 7.605, 3.515], [3.201, 7.72, 0.586], [4.014, 2.757, 2.621], [8.479, 4.158, 6.801], [0.326, 2.491, 7.433], [8.093, 1.216, 7.247], [1.323, 7.059, 2.111], [0.324, 1.144, 2.863], [6.796, 2.171, 4.322], [3.279, 3.229, 7.494], [9.672, 2.862, 4.732], [3.502, 4.999, 4.429], [8.857, 7.092, 3.421], [2.992, 10.217, 2.976], [7.553, 0.271, 2.209]], "O": [[5.762, 6.494, 5.49], [1.032, 4.58, 6.098], [0.697, 7.189, 9.646], [8.403, 6.433, 8.492], [8.812, 8.894, 6.982], [7.928, 5.501, 1.263], [1.894, 1.785, 5.0], [1.933, 1.218, 8.811], [5.931, 3.021, 7.206], [7.886, 4.758, 4.026], [2.335, 1.387, 0.892], [2.771, 6.466, 6.613], [6.016, 5.981, 2.949], [4.287, 8.586, 8.366], [4.915, 2.849, 9.671], [1.484, 3.688, 3.116], [6.172, 8.652, 0.464], [1.457, 4.022, 9.309], [8.435, 2.956, 2.292], [7.489, 0.34, 9.899], [0.661, 8.96, 3.782], [3.424, 5.32, 1.869], [7.863, 10.013, 4.881], [5.408, 10.148, 3.938], [6.249, 9.31, 6.816], [9.915, 1.695, 0.259], [7.906, 2.95, 9.098], [5.028, 0.67, 1.137], [5.091, 6.109, 9.7], [3.766, 9.442, 5.726], [1.012, 6.564, 4.642], [10.125, 10.237, 8.912], [4.563, 0.901, 7.536]], "Si": [[7.699, 10.008, 6.508], [7.783, 5.938, 2.841], [7.567, 2.864, 7.436], [4.641, 2.474, 8.151], [8.144, 3.131, 3.902], [4.87, 6.262, 4.194], [9.992, 3.568, 6.269], [2.095, 5.645, 5.424], [0.825, 2.367, 3.899], [3.048, 4.106, 2.954], [1.795, 2.8, 8.232], [6.494, 10.215, 0.902], [4.673, 9.562, 7.149], [0.259, 7.366, 3.441], [1.473, 7.931, 0.607], [3.054, 6.957, 2.124], [4.004, 9.283, 4.033], [3.633, 1.238, 1.862], [1.262, 10.029, 2.66], [6.936, 0.556, 3.784], [1.062, 0.72, 10.18]]}}, "structure_relaxed_by_dft": {"cubic_cell_side_angstrom": 10.261, "positions_angstrom": {"Al": [[8.755, 1.276, 9.081], [9.088, 1.381, 1.871], [4.798, 7.89, 9.937]], "La": [[7.93, 6.473, 6.13], [4.375, 2.352, 5.12], [5.743, 4.375, 0.863], [0.457, 0.409, 6.548], [9.446, 4.72, 9.603], [8.704, 8.335, 9.504], [3.026, 5.721, 8.663]], "N": [[0.912, 9.531, 0.954], [3.938, 7.59, 3.504], [3.179, 7.718, 0.572], [3.996, 2.755, 2.618], [8.491, 4.159, 6.797], [0.344, 2.537, 7.426], [8.119, 1.208, 7.232], [1.305, 7.054, 2.098], [0.341, 1.146, 2.88], [6.807, 2.119, 4.33], [3.292, 3.239, 7.498], [9.678, 2.846, 4.739], [3.507, 4.978, 4.419], [8.872, 7.023, 3.472], [2.998, 10.217, 2.982], [7.568, 0.27, 2.196]], "O": [[5.721, 6.505, 5.516], [1.001, 4.65, 6.085], [0.653, 7.172, 9.667], [8.395, 6.414, 8.496], [8.755, 8.86, 7.022], [7.919, 5.494, 1.289], [1.931, 1.867, 4.984], [1.936, 1.224, 8.817], [5.948, 3.029, 7.213], [7.821, 4.715, 4.043], [2.33, 1.383, 0.886], [2.824, 6.459, 6.608], [6.02, 5.989, 2.962], [4.287, 8.584, 8.355], [4.94, 2.849, 9.669], [1.459, 3.737, 3.09], [6.177, 8.656, 0.462], [1.484, 4.021, 9.313], [8.458, 2.942, 2.312], [7.456, 0.348, 9.878], [0.627, 8.96, 3.748], [3.426, 5.326, 1.85], [7.898, 9.982, 4.886], [5.446, 10.071, 3.907], [6.232, 9.324, 6.795], [9.917, 1.701, 0.267], [7.929, 2.944, 9.084], [5.012, 0.65, 1.144], [5.112, 6.134, 9.723], [3.781, 9.451, 5.711], [1.093, 6.631, 4.643], [10.114, 10.242, 8.922], [4.57, 0.9, 7.559]], "Si": [[7.687, 9.992, 6.505], [7.785, 5.907, 2.869], [7.583, 2.863, 7.429], [4.649, 2.479, 8.153], [8.135, 3.107, 3.911], [4.871, 6.259, 4.196], [10.003, 3.594, 6.248], [2.119, 5.662, 5.425], [0.843, 2.396, 3.883], [3.035, 4.111, 2.934], [1.815, 2.797, 8.242], [6.493, 10.222, 0.899], [4.668, 9.571, 7.145], [0.26, 7.358, 3.45], [1.451, 7.928, 0.603], [3.034, 6.961, 2.111], [4.014, 9.267, 4.023], [3.626, 1.231, 1.85], [1.264, 10.023, 2.656], [6.954, 0.507, 3.784], [1.049, 0.715, 10.168]]}}, "run_times": ["a learned potential's quench at 7 K/ps in LAMMPS, 4 melts to a run, 4 runs (397 to 400 atoms): 4,510 to 5,756 s each on 4 vCPUs (AMD EPYC).", "a learned potential's quench of 6 small cells in LAMMPS (80 atoms): 226 s on 4 vCPUs (AMD EPYC).", "r²SCAN relaxation, 6 runs (80 atoms): 35 to 79 s each on 16 vCPUs (AMD EPYC, Intel Xeon).", "r²SCAN single point, 6 runs (80 atoms): 6 to 13 s each on 16 vCPUs (AMD EPYC, Intel Xeon).", "HSE06 single point, 6 runs (80 atoms): 18 to 56 s each on 16 vCPUs (AMD EPYC, Intel Xeon)."]}